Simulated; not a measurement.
{"formula": "Rh4CuGa3", "space_group": "R-3m", "property": "Bader charges", "method": {"name": "r²SCAN, with Bader's analysis of the density", "program": "our DFT code", "known_error": "In our tests on over 100 crystals, our DFT code's and VASP's mean charges of an element differed by 0.01 e in the median, and by about 0.3 e at most, in perchlorates, where our DFT code's match a calculation with all the electrons."}, "notes": ["A Bader charge is not an oxidation state: in a salt it's usually smaller, and in an alloy it also counts how the atoms share the space.", "Our own script averages the atoms' charges, and gives any maximum of the density on a bond between two like atoms of a non-metal or metalloid to those atoms.", "Electrons between the atoms, as in an electride, count as an atom's unless the density has a maximum there."], "structure": {"cell": {"a": 4.215, "c": 20.705}, "sites": [["Rh", "6c", 0, 0, 0.1271], ["Rh", "6c", 0, 0, 0.3777], ["Cu", "3a", 0, 0, 0], ["Ga", "3b", 0, 0, 0.5], ["Ga", "6c", 0, 0, 0.2544]], "relaxed_in": "r²SCAN", "starting_structure": "a guess, made by putting other elements into another crystal's structure, and relaxing or resizing it with learned potentials"}, "values": {"mean_charges_e": {"Rh": -0.56, "Cu": 0.23, "Ga": 0.67}, "mean_basin_volumes_Å3": {"Rh": 15.9, "Cu": 10.5, "Ga": 10.6}}, "ground_state": {"method": "r²SCAN", "program": "our DFT code", "energy_above_hull_meV_per_atom": 0, "magnetic_order": "none"}, "run_times": {"this_property": ["Our DFT code, r²SCAN single point with Bader charges (8 atoms, 864 k-points): 22 s on 4 vCPUs (AMD EPYC)."]}}